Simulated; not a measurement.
{"subject": "Diffusion of O as an interstitial along the (211) twin boundary of MoSi2 (C11b)", "series": ["Interstitials diffusing along the (211) twin boundary of MoSi2 (C11b), in which the moving element changes", "Diffusion of O as an interstitial along grain boundaries of MoSi2 (C11b), in which the boundary changes"], "method": "Plane-wave PAW r²SCAN, at a cutoff of 540 eV, with no spin–orbit coupling, zero-point energy, tunnelling or entropy. The periodic cell has 162 sites and one defect, 8.4 Å from its images. Its size is fixed, as are the atoms at its second boundary, 12.9 Å away. The perfect crystal's cell has 81 sites, and meshes that are about as dense. The perfect crystal's lowest form was also relaxed in r²SCAN in a cell of 432 sites. That changes its lowest energy by -0.08 eV in r²SCAN, -0.08 eV in PBEsol and -0.08 eV in RPBE, and the segregation energies count from there. The perfect crystal's barriers are still the smaller cell's. A learned potential proposed the defect's forms and the hops between them, some of several atoms at once, within about 4.5 Å of the boundary. An optimiser of ours then relaxed on r²SCAN's forces the forms that might be lowest, and the forms and saddles of the lowest routes, aiming at 0.03 eV/Å, on 4 k-points and with a Gaussian smearing of 0.25 eV. Those runs had no spin. Hops in which atoms pass from site to site in a ring round the cell, or that take an antisite about half its width from the rest of the defect, were left out. Each relaxed hop was traced from end to end, in steps that move no atom by more than about 1 Å, so a short one may have no points but its ends and its top. No frequencies were calculated. Each energy is a single point on 27 k-points, with a search for lower electronic states, extrapolated from a smearing of 0.15 eV. There the program solves a few k-points and interpolates to the rest, and the search's trials take a coarser mesh. The other methods are such single points on r²SCAN's deciding structures, on 27 k-points, scaled to their own volume of MoSi2: PBEsol (510 eV, lengths × 0.9978) and RPBE (510 eV, lengths × 1.0101). Lengths, charges and moments are r²SCAN's. A route is a chain of hops that carries O on without end, at least partly along the named direction, and its migration barrier is its highest point over that defect's lowest form. Each migration barrier counts from the lowest state in its own cell, so where the boundary binds the mover it can have a higher one than the crystal and still carry more.", "known_errors": "In random cases without a gap, a second search, twice as hard and on another potential, changed the easiest direction's value by 0.03 eV on average (2% of the mean value), and by over 0.1 eV in 4 of 32, and the other direction's by 0.02 eV on average (1% of the mean value), and by over 0.1 eV in 3 of 32. In tests, mostly of metals' grain boundaries, a new search in a cell of about twice the area changed the easiest direction's value by 0.15 eV on average (8% of the mean value), and by over 0.1 eV in 7 of 12, and the other direction's by 0.13 eV on average (6% of the mean value), and by over 0.1 eV in 3 of 11. One ordered boundary or interface at 0 K isn't a real one, which is more disordered and has many routes. In MoSi2 and WSi2 a defect's energy can converge slowly with the cell's size. So a weak binding's sign may differ at a lower coverage. ", "lab_check": "Too few measurements could be compared to pass or fail our migration barriers in conducting compounds. The mean error of r²SCAN was 1.56 eV for 3 loosely measured activation energies of guests in films of TiN (205% of their size, with all of ours too high). Such measurements disagree widely, and a film may have open gaps between its grains.", "clean_boundary": {"method": "r²SCAN", "crystal": "C11b", "disorientation_deg": 42.11, "energy_J_m2": 1.551, "excess_volume_A": 0.22, "work_of_separation_J_m2": 3.24, "roomiest_hole_radius_A": 2.23, "roomiest_hole_radius_in_the_bulk_A": 1.73, "repeat_in_coincidence_cells": 1, "found_by": "A search of 886 trials on interatomic potentials, ranked by the learned PET-MAD, varied the grains' slide, the boundary's number of atoms and its repeat, at the crystal's composition. r²SCAN relaxed the lowest candidates, and this is the lowest of those that ended soundly, or the simplest that ties with it."}, "in_the_perfect_crystal": [{"defect": "O as an interstitial", "searched": {"PET-MAD": {"starts": 34, "forms": 5, "paths": 188}, "r²SCAN": {"forms": 4, "paths": 18, "further_tops_looked_at": 24}}, "forms": [{"form": "A", "O": {"neighbours_A": {"Si": [1.79, 1.79], "Mo": [2.04, 2.04]}, "next_atom_beyond_those_A": 2.54, "Voronoi_volume_A3": 8.7, "Bader_charge_e": -1.67}, "over_the_lowest_form_eV": {"r²SCAN": 0.0}}, {"form": "B", "O": {"neighbours_A": {"Si": [1.6, 1.74], "Mo": [1.98]}, "next_atom_beyond_those_A": 2.5, "Voronoi_volume_A3": 9.4, "Bader_charge_e": -1.72}, "over_the_lowest_form_eV": {"r²SCAN": 0.14}}], "main_hops": [{"hop": 1, "between_forms": ["B", "B"], "atoms_that_move_A": [["O", 0.9]], "O_at_the_top": {"neighbours_A": {"Si": [1.62, 1.92, 1.95], "Mo": [1.99]}, "next_atom_beyond_those_A": 2.79, "Voronoi_volume_A3": 9.2, "Bader_charge_e": -1.74}, "top_over_its_two_ends_eV": {"r²SCAN": [0.05, 0.05]}, "top_over_the_lowest_form_eV": {"r²SCAN": 0.18}}, {"hop": 2, "between_forms": ["B", "A"], "atoms_that_move_A": [["O", 1.44]], "O_at_the_top": {"neighbours_A": {"Si": [1.83, 1.83, 1.88], "Mo": [2.02]}, "next_atom_beyond_those_A": 2.55, "Voronoi_volume_A3": 9.0, "Bader_charge_e": -1.74}, "top_over_its_two_ends_eV": {"r²SCAN": [0.72, 0.86]}, "top_over_the_lowest_form_eV": {"r²SCAN": 0.86}}], "lowest_route_in_any_direction": {"hops_in_a_repeat": 3, "repeat_A": 3.2, "highest_hop": 2, "migration_barrier_eV": {"r²SCAN": 0.86, "PBEsol": 0.87, "RPBE": 0.82}}}], "at_the_boundary": [{"defect": "O as an interstitial", "searched": {"PET-MAD": {"starts": 108, "forms": 44, "paths": 524}, "r²SCAN": {"forms": 9, "paths": 5, "further_tops_looked_at": 29}}, "forms": [{"form": "A", "O": {"height_A": 0.0, "neighbours_A": {"Si": [1.69, 1.69, 2.17], "Mo": [2.07]}, "next_atom_beyond_those_A": 2.76, "Voronoi_volume_A3": 10.0, "Bader_charge_e": -1.73}, "over_the_lowest_form_eV": {"r²SCAN": 0.0}}, {"form": "B", "O": {"height_A": 0.06, "neighbours_A": {"Si": [1.62]}, "next_atom_beyond_those_A": 2.01, "Voronoi_volume_A3": 11.2, "Bader_charge_e": -1.51}, "atoms_between_sites": ["O", "Si"], "host_atoms_well_off_their_sites": 1, "over_the_lowest_form_eV": {"r²SCAN": 0.04}}, {"form": "C", "O": {"height_A": 1.06, "neighbours_A": {"Si": [1.69]}, "next_atom_beyond_those_A": 2.05, "Voronoi_volume_A3": 10.8, "Bader_charge_e": -1.42}, "over_the_lowest_form_eV": {"r²SCAN": 0.26}}, {"form": "D", "O": {"height_A": 1.12, "neighbours_A": {"Si": [1.66, 1.82], "Mo": [2.02]}, "next_atom_beyond_those_A": 2.64, "Voronoi_volume_A3": 11.0, "Bader_charge_e": -1.63}, "atoms_between_sites": ["O", "Si", "Si"], "host_atoms_well_off_their_sites": 2, "over_the_lowest_form_eV": {"r²SCAN": 0.35}}, {"form": "E", "O": {"height_A": 0.98, "neighbours_A": {"Si": [1.69, 1.78]}, "next_atom_beyond_those_A": 2.3, "Voronoi_volume_A3": 11.0, "Bader_charge_e": -1.63}, "over_the_lowest_form_eV": {"r²SCAN": 0.35}}], "main_hops": [{"hop": 1, "between_forms": ["B", "C"], "atoms_that_move_A": [["O", 1.34]], "O_at_the_top": {"height_A": 0.62, "neighbours_A": {"Si": [1.69, 1.77], "Mo": [2.04]}, "next_atom_beyond_those_A": 2.68, "Voronoi_volume_A3": 11.2, "Bader_charge_e": -1.65}, "top_over_its_two_ends_eV": {"r²SCAN": [0.59, 0.36]}, "top_over_the_lowest_form_eV": {"r²SCAN": 0.63}}, {"hop": 2, "between_forms": ["E", "B"], "atoms_that_move_A": [["O", 2.72]], "O_at_the_top": {"height_A": 0.03, "neighbours_A": {"Si": [1.81, 1.89, 2.12], "Mo": [2.18, 2.2]}, "next_atom_beyond_those_A": 2.67, "Voronoi_volume_A3": 10.2, "Bader_charge_e": -1.67}, "top_over_its_two_ends_eV": {"r²SCAN": [0.41, 0.72]}, "top_over_the_lowest_form_eV": {"r²SCAN": 0.76}}, {"hop": 3, "between_forms": ["D", "E"], "atoms_that_move_A": [["Si", 1.31]], "Si_at_the_top": {"height_A": 1.2, "neighbours_A": {"O": [1.65]}, "next_atom_beyond_those_A": 2.34, "Voronoi_volume_A3": 11.8, "Bader_charge_e": 0.71}, "top_over_its_two_ends_eV": {"r²SCAN": [0.43, 0.43]}, "top_over_the_lowest_form_eV": {"r²SCAN": 0.78}}, {"hop": 4, "between_forms": ["D", "C"], "atoms_that_move_A": [["O", 2.51]], "O_at_the_top": {"height_A": 0.93, "neighbours_A": {"Si": [1.67, 1.84], "Mo": [2.02]}, "next_atom_beyond_those_A": 2.5, "Voronoi_volume_A3": 11.0, "Bader_charge_e": -1.64}, "top_over_its_two_ends_eV": {"r²SCAN": [0.75, 0.84]}, "top_over_the_lowest_form_eV": {"r²SCAN": 1.11}}], "lowest_route_along_[1-20]": {"hops_in_a_repeat": 4, "repeat_A": {"[1-20]": 2.15, "[21-5]": 3.97}, "highest_hop": 4, "migration_barrier_eV": {"r²SCAN": 1.11, "PBEsol": 1.09, "RPBE": 1.01}}, "lowest_route_along_[21-5]": {"hops_in_a_repeat": 4, "repeat_A": {"[1-20]": 2.15, "[21-5]": 3.97}, "highest_hop": 4, "migration_barrier_eV": {"r²SCAN": 1.11, "PBEsol": 1.09, "RPBE": 1.01}}}], "result": {"in the perfect crystal": {"migration_barrier_eV": {"r²SCAN": 0.86, "PBEsol": 0.87, "RPBE": 0.82}}, "along [1-20]": {"migration_barrier_eV": {"r²SCAN": 1.11, "PBEsol": 1.09, "RPBE": 1.01}}, "along [21-5]": {"migration_barrier_eV": {"r²SCAN": 1.11, "PBEsol": 1.09, "RPBE": 1.01}}, "segregation_energy_eV_negative_if_bound": {"r²SCAN": -2.15, "PBEsol": -1.87, "RPBE": -1.91}, "easiest_top_over_the_lowest_state_in_the_perfect_crystal_eV": {"r²SCAN": -1.04, "PBEsol": -0.79, "RPBE": -0.89}, "easiest_direction_less_the_perfect_crystal_eV": {"r²SCAN": 0.25, "PBEsol": 0.21, "RPBE": 0.2}, "agreement": "The methods agree on the sign. In r²SCAN, PBEsol and RPBE the migration barrier is higher along the boundary. They span 0.05 eV, or 20% of the largest.", "with_the_segregation_energy_counted": {"about": "That difference plus the segregation energy is the change in the activation energy of the flux that this defect carries, while it's dilute and in equilibrium with the perfect crystal. A strongly bound one soon fills its sites, and then gains less. Another defect may carry more.", "easiest_direction_less_the_perfect_crystal_eV": {"r²SCAN": -1.9, "PBEsol": -1.66, "RPBE": -1.71}, "agreement": "The methods agree on the sign. In r²SCAN, PBEsol and RPBE that flux has a lower activation energy along the boundary. They span 0.24 eV, or 13% of the largest."}, "log10_rates": {"about": "The common logarithm of (kT/h) exp(−E/kT), per second, with that migration barrier as E. The prefactor is assumed, and entropies and correlation are left out, so it may be off by a few powers of ten. It's for a defect that is already there.", "at_100_C": {"easiest direction": {"r²SCAN": -2.1, "PBEsol": -1.8, "RPBE": -0.8, "spread": 1.3}, "perfect crystal": {"r²SCAN": 1.3, "PBEsol": 1.1, "RPBE": 1.8, "spread": 0.7}}, "at_400_C": {"easiest direction": {"r²SCAN": 4.8, "PBEsol": 5.0, "RPBE": 5.6, "spread": 0.8}, "perfect crystal": {"r²SCAN": 6.7, "PBEsol": 6.6, "RPBE": 7.0, "spread": 0.4}}}}, "structures": {"of": "O as an interstitial, at the boundary, relaxed in r²SCAN", "cell_A": [[9.3072, 3.9741, 0.0], [-2.8638, 7.9482, 0.0], [0.0, 0.0, 25.7905]], "boundary_at_z_A": 12.9, "symbols": "Si Si Mo Si Mo Si Si Mo Si Si Si Mo Si Mo Si Si Mo Si Si Si Mo Si Mo Si Si Mo Si Si Mo Si Si Mo Si Si Mo Si Si Mo Si Si Mo Si Si Mo Si Si Mo Si Si Si Mo Si Mo Si Si Mo Si Si Mo Si Si Mo Si Si Mo Si Si Mo Si Si Mo Si Si Mo Si Si Mo Si Si Mo Si Si Mo Si Si Mo Si Si Mo Si Si Mo Si Si Si Mo Si Mo Si Si Mo Si Si Mo Si Si Mo Si Si Mo Si Si Mo Si Si Mo Si Si Mo Si Si Mo Si Si Mo Si Si Mo Si Si Mo Si Si Mo Si Si Mo Si Si Si Mo Si Mo Si Si Mo Si Si Mo Si Si Mo Si Si Mo Si Si Mo Si Si Mo Si O", "lowest_form_A": [[2.42, 1.41, 0.0], [4.62, 0.12, 0.0], [2.23, -1.09, 0.0], [4.27, -2.28, 1.23], [6.46, -0.9, 1.56], [1.44, 0.48, 1.99], [1.44, 0.48, 23.8], [6.46, -0.9, 24.23], [4.27, -2.28, 24.56], [4.56, 5.38, 0.0], [6.77, 4.1, 0.0], [4.38, 2.89, 0.0], [6.42, 1.69, 1.23], [8.61, 3.08, 1.56], [3.59, 4.45, 1.99], [3.59, 4.45, 23.8], [8.61, 3.08, 24.23], [6.42, 1.69, 24.56], [6.71, 9.36, 0.0], [8.92, 8.07, 0.0], [6.52, 6.86, 0.0], [8.56, 5.66, 1.23], [10.75, 7.05, 1.56], [5.74, 8.43, 1.99], [5.74, 8.43, 23.8], [10.75, 7.05, 24.23], [8.56, 5.66, 24.56], [3.62, 1.92, 2.44], [3.57, -0.65, 2.94], [5.7, 0.74, 3.42], [5.74, -1.79, 3.84], [0.72, -0.4, 4.32], [2.86, 1.01, 4.82], [2.87, -1.52, 5.24], [5.01, -0.13, 5.74], [5.01, -2.71, 6.2], [2.15, 2.71, 6.66], [2.14, 0.13, 7.13], [4.29, 1.52, 7.62], [4.3, -1.02, 8.04], [6.44, 0.39, 8.55], [1.41, 1.78, 9.01], [1.45, -0.75, 9.46], [3.59, 0.64, 9.91], [3.55, -1.92, 10.41], [5.72, -0.49, 10.89], [0.7, 0.86, 11.32], [2.67, 2.33, 11.43], [4.75, -1.46, 12.9], [2.54, -0.24, 12.9], [5.04, 0.95, 12.9], [2.67, 2.33, 14.36], [0.69, 0.86, 14.47], [5.72, -0.49, 14.9], [3.55, -1.92, 15.38], [3.59, 0.64, 15.88], [1.45, -0.75, 16.33], [1.41, 1.78, 16.78], [6.44, 0.39, 17.24], [4.3, -1.02, 17.75], [4.29, 1.52, 18.17], [2.14, 0.13, 18.66], [2.15, 2.71, 19.13], [5.01, -2.71, 19.59], [5.01, -0.13, 20.05], [2.87, -1.52, 20.55], [2.86, 1.01, 20.97], [0.72, -0.4, 21.47], [5.74, -1.79, 21.95], [5.7, 0.74, 22.37], [3.57, -0.65, 22.85], [3.62, 1.92, 23.35], [5.76, 5.89, 2.44], [5.72, 3.32, 2.94], [7.85, 4.71, 3.42], [7.88, 2.18, 3.84], [2.86, 3.58, 4.32], [5.01, 4.99, 4.82], [5.02, 2.45, 5.24], [7.16, 3.84, 5.74], [7.16, 1.27, 6.2], [4.3, 6.68, 6.67], [4.3, 4.1, 7.13], [6.43, 5.49, 7.63], [6.45, 2.96, 8.06], [8.58, 4.36, 8.56], [3.57, 5.77, 9.02], [3.63, 3.24, 9.43], [5.73, 4.62, 9.95], [5.69, 2.03, 10.46], [7.86, 3.48, 10.9], [2.82, 4.89, 11.26], [5.03, 6.31, 11.65], [6.83, 2.58, 12.9], [4.71, 4.16, 12.9], [7.1, 5.08, 12.9], [5.03, 6.31, 14.14], [2.82, 4.89, 14.53], [7.86, 3.48, 14.89], [5.68, 2.03, 15.33], [5.73, 4.62, 15.84], [3.63, 3.24, 16.36], [3.57, 5.77, 16.77], [8.58, 4.36, 17.23], [6.45, 2.95, 17.73], [6.43, 5.49, 18.16], [4.3, 4.1, 18.66], [4.3, 6.68, 19.12], [7.16, 1.27, 19.59], [7.16, 3.84, 20.05], [5.02, 2.45, 20.55], [5.01, 4.99, 20.98], [2.86, 3.58, 21.47], [7.88, 2.18, 21.95], [7.85, 4.71, 22.37], [5.72, 3.32, 22.85], [5.76, 5.89, 23.35], [7.91, 9.87, 2.44], [7.87, 7.3, 2.94], [10.0, 8.69, 3.42], [10.03, 6.16, 3.84], [5.01, 7.55, 4.32], [7.15, 8.96, 4.82], [7.16, 6.42, 5.24], [9.31, 7.82, 5.74], [9.3, 5.24, 6.2], [6.44, 10.65, 6.67], [6.44, 8.07, 7.13], [8.58, 9.47, 7.62], [8.59, 6.93, 8.05], [10.74, 8.33, 8.54], [5.71, 9.74, 9.04], [5.75, 7.21, 9.46], [7.88, 8.6, 9.93], [7.84, 6.02, 10.45], [9.96, 7.5, 10.88], [5.0, 8.84, 11.33], [7.18, 10.21, 11.66], [9.06, 6.52, 12.9], [6.83, 7.82, 12.9], [9.21, 9.01, 12.9], [7.18, 10.21, 14.13], [5.0, 8.84, 14.46], [9.95, 7.5, 14.91], [7.84, 6.02, 15.34], [7.88, 8.6, 15.86], [5.75, 7.21, 16.34], [5.71, 9.73, 16.75], [10.73, 8.33, 17.25], [8.59, 6.93, 17.74], [8.58, 9.47, 18.17], [6.44, 8.07, 18.66], [6.44, 10.65, 19.12], [9.3, 5.24, 19.59], [9.31, 7.82, 20.05], [7.16, 6.42, 20.55], [7.15, 8.96, 20.97], [5.01, 7.55, 21.47], [10.03, 6.16, 21.95], [10.0, 8.69, 22.37], [7.87, 7.3, 22.85], [7.91, 9.87, 23.35], [3.51, 2.35, 12.9]], "top_of_the_easiest_route_A": [[2.42, 1.41, 0.0], [4.62, 0.12, 0.0], [2.23, -1.09, 0.0], [4.27, -2.28, 1.23], [6.46, -0.9, 1.56], [1.44, 0.48, 1.99], [1.44, 0.48, 23.8], [6.46, -0.9, 24.23], [4.27, -2.28, 24.56], [4.56, 5.38, 0.0], [6.77, 4.1, 0.0], [4.38, 2.89, 0.0], [6.42, 1.69, 1.23], [8.61, 3.08, 1.56], [3.59, 4.45, 1.99], [3.59, 4.45, 23.8], [8.61, 3.08, 24.23], [6.42, 1.69, 24.56], [6.71, 9.36, 0.0], [8.92, 8.07, 0.0], [6.52, 6.86, 0.0], [8.56, 5.66, 1.23], [10.75, 7.05, 1.56], [5.74, 8.43, 1.99], [5.74, 8.43, 23.8], [10.75, 7.05, 24.23], [8.56, 5.66, 24.56], [3.61, 1.92, 2.44], [3.56, -0.65, 2.93], [5.69, 0.74, 3.41], [5.72, -1.79, 3.83], [0.7, -0.39, 4.31], [2.84, 1.02, 4.81], [2.85, -1.52, 5.24], [4.99, -0.13, 5.72], [4.99, -2.7, 6.19], [2.12, 2.71, 6.66], [2.11, 0.13, 7.11], [4.27, 1.52, 7.58], [4.26, -1.02, 8.04], [6.42, 0.41, 8.52], [1.39, 1.8, 9.04], [1.41, -0.74, 9.46], [3.56, 0.63, 9.84], [3.51, -1.89, 10.43], [5.68, -0.47, 10.88], [0.57, 0.91, 11.27], [2.78, 1.59, 11.93], [4.82, -1.46, 12.9], [2.78, -0.31, 13.56], [4.99, 0.99, 13.04], [2.97, 2.29, 14.28], [0.78, 0.9, 14.46], [5.79, -0.52, 14.94], [3.59, -1.96, 15.4], [3.62, 0.6, 15.88], [1.46, -0.77, 16.36], [1.45, 1.78, 16.77], [6.47, 0.39, 17.26], [4.33, -1.03, 17.76], [4.33, 1.51, 18.21], [2.17, 0.12, 18.67], [2.17, 2.7, 19.14], [5.03, -2.72, 19.6], [5.04, -0.14, 20.06], [2.89, -1.53, 20.56], [2.87, 1.01, 20.98], [0.73, -0.4, 21.47], [5.75, -1.79, 21.96], [5.71, 0.74, 22.38], [3.58, -0.65, 22.86], [3.62, 1.92, 23.36], [5.76, 5.9, 2.44], [5.71, 3.32, 2.93], [7.84, 4.72, 3.41], [7.87, 2.19, 3.84], [2.85, 3.58, 4.31], [4.99, 5.0, 4.8], [5.0, 2.46, 5.23], [7.14, 3.85, 5.72], [7.14, 1.27, 6.2], [4.27, 6.69, 6.66], [4.27, 4.11, 7.1], [6.41, 5.5, 7.61], [6.42, 2.96, 8.04], [8.54, 4.36, 8.53], [3.53, 5.78, 9.02], [3.57, 3.21, 9.38], [5.69, 4.63, 9.9], [5.64, 2.05, 10.4], [7.8, 3.48, 10.87], [2.75, 4.97, 11.26], [4.98, 6.21, 11.66], [6.88, 2.54, 12.88], [4.67, 3.75, 13.07], [7.04, 5.04, 12.9], [5.07, 6.25, 14.13], [2.91, 4.88, 14.54], [7.9, 3.49, 14.88], [5.75, 2.04, 15.38], [5.77, 4.61, 15.87], [3.66, 3.23, 16.41], [3.61, 5.76, 16.79], [8.62, 4.36, 17.23], [6.48, 2.95, 17.74], [6.46, 5.49, 18.17], [4.32, 4.1, 18.68], [4.32, 6.68, 19.14], [7.18, 1.26, 19.6], [7.18, 3.84, 20.05], [5.04, 2.45, 20.56], [5.03, 4.99, 20.99], [2.88, 3.58, 21.47], [7.9, 2.18, 21.96], [7.86, 4.71, 22.37], [5.73, 3.32, 22.86], [5.77, 5.89, 23.36], [7.9, 9.87, 2.44], [7.86, 7.3, 2.93], [9.99, 8.69, 3.42], [10.02, 6.16, 3.84], [5.0, 7.56, 4.31], [7.14, 8.97, 4.82], [7.15, 6.43, 5.24], [9.29, 7.82, 5.73], [9.28, 5.24, 6.2], [6.42, 10.66, 6.66], [6.42, 8.08, 7.12], [8.55, 9.47, 7.63], [8.56, 6.93, 8.05], [10.7, 8.34, 8.52], [5.68, 9.74, 9.03], [5.71, 7.21, 9.45], [7.83, 8.6, 9.95], [7.79, 6.03, 10.41], [9.94, 7.48, 10.86], [4.95, 8.82, 11.32], [7.14, 10.26, 11.67], [9.03, 6.54, 12.9], [6.83, 7.81, 12.8], [9.23, 9.03, 12.95], [7.18, 10.2, 14.09], [5.03, 8.83, 14.47], [10.04, 7.47, 14.89], [7.86, 6.02, 15.34], [7.92, 8.6, 15.87], [5.79, 7.2, 16.32], [5.74, 9.73, 16.75], [10.78, 8.32, 17.26], [8.62, 6.92, 17.73], [8.61, 9.46, 18.17], [6.46, 8.07, 18.66], [6.47, 10.65, 19.12], [9.33, 5.23, 19.59], [9.33, 7.81, 20.05], [7.18, 6.42, 20.55], [7.17, 8.96, 20.98], [5.03, 7.55, 21.47], [10.04, 6.16, 21.95], [10.01, 8.68, 22.38], [7.88, 7.3, 22.85], [7.92, 9.87, 23.36], [3.32, 3.17, 11.97]]}, "run_times": ["search for forms and paths on the learned potential PET-MAD, 2 runs (82 to 163 atoms): 64 to 2,778 s each on 16 vCPUs (Intel Xeon).", "r²SCAN relaxations of forms, paths and saddles in the DFT code, 72 runs (82 to 163 atoms): 63 to 5,744 s each on 8 vCPUs (AMD EPYC, AMD EPYC 9755, Intel Xeon).", "search for forms and paths on the learned potential PET-MAD, 43 runs (82 to 163 atoms): 1 to 2,777 s each on 8 vCPUs (AMD EPYC, AMD EPYC 9755, Intel Xeon).", "r²SCAN single point, with a search for lower electronic states, in the DFT code, 11 runs (163 to 433 atoms): 36 to 83 s each on one H100.", "PBEsol stresses of the perfect crystal, for its lattice, in the DFT code (3 atoms): 20 s on 16 vCPUs (AMD EPYC).", "PBEsol single point, with a search for lower electronic states, in the DFT code, 5 runs (163 to 433 atoms): 20 to 42 s each on one H100.", "RPBE stresses of the perfect crystal, for its lattice, in the DFT code (3 atoms): 19 s on 16 vCPUs (AMD EPYC).", "RPBE single point, with a search for lower electronic states, in the DFT code, 5 runs (163 to 433 atoms): 21 to 42 s each on one H100.", "r²SCAN single point, with a search for lower electronic states, in the DFT code (162 atoms): 31 s on one H200.", "PBEsol single point, with a search for lower electronic states, in the DFT code (162 atoms): 17 s on one H200.", "RPBE single point, with a search for lower electronic states, in the DFT code (162 atoms): 19 s on one H200.", "r²SCAN relaxations of forms, paths and saddles in the DFT code, 3 runs (82 atoms): 1,279 to 2,006 s each on 32 vCPUs (AMD EPYC 9755).", "r²SCAN single point, with a search for lower electronic states, in the DFT code, 6 runs (81 to 82 atoms): 327 to 573 s each on 8 vCPUs (AMD EPYC, Intel Xeon).", "PBEsol single point, with a search for lower electronic states, in the DFT code, 4 runs (81 to 82 atoms): 200 to 253 s each on 8 vCPUs (AMD EPYC, Intel Xeon).", "RPBE single point, with a search for lower electronic states, in the DFT code, 4 runs (81 to 82 atoms): 152 to 261 s each on 8 vCPUs (AMD EPYC, Intel Xeon).", "r²SCAN relaxation (82 atoms): 105 s on 8 vCPUs (AMD EPYC).", "rev-vdW-DF2 stresses of the perfect crystal, for its lattice, in the DFT code (3 atoms): 36 s on 16 vCPUs (Intel Xeon).", "rev-vdW-DF2 single point, with a search for lower electronic states, in the DFT code, 2 runs (81 to 82 atoms): 183 to 313 s each on 8 vCPUs (AMD EPYC, Intel Xeon).", "r²SCAN relaxation (433 atoms): 20 s on one H100.", "rev-vdW-DF2 single point, with a search for lower electronic states, in the DFT code, 2 runs (432 to 433 atoms): 29 to 45 s each on one H100."]}